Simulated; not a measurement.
{"reaction": "In(CH3)3 + OH → In(CH2)(CH3)2 + H2O", "what": "Abstraction in the gas: OH takes H from C.", "about": "One reaction of two uncharged molecules in the gas. The first is a precursor for atomic layer or chemical vapour deposition, a fragment of one or the product of its earlier exchanges, and the other a co-reactant, etchant, by-product or radical that it may meet. Such reactions run where doses overlap, and are only analogues of those on a surface. The reaction was listed by rule, so the same pair may react faster in another way, and its molecules may never have been made. Each is taken as a monomer, though some, such as BH3 and many of Al's, dimerise. Formulas show which atoms are joined, and no multiple bonds.", "method": {"program": "PySCF 2.15.1, in Gaussian basis sets with density fitting. Elements beyond Kr have scalar-relativistic core potentials, and lighter ones no relativity.", "search": "The learned potential OrbMol-v2 searched each molecule's shapes, conformers and spins. It sought the path from random guesses with the bonds half made, and by drawing the free molecules together, and followed each saddle down on both sides. Isomers of one complex are taken to interconvert freely.", "structures": "The lowest few forms of each molecule and the lowest path's saddles were relaxed in ωB97X-D3(BJ), in def2-TZVP with def2-SVP on C and H. So were that path's intermediates, and the reactants' complex and the deepest one where the potential binds them by over 34 kJ/mol, in one whole spin. That functional also gave the harmonic vibrations (by finite differences), the dipoles, the Mayer bond orders and the Hirshfeld charges, whose free atoms are spherical, spin-restricted Hartree–Fock ones.", "energies": "Single points on those structures in def2-TZVPD, with no counterpoise correction. ωB97M-V is the main method, and each molecule has the spin that is lowest in it. Open shells are unrestricted, and so is a singlet saddle, pair's complex or molecule with a partly filled d shell, where ωB97X-D3(BJ) finds that lower. Those states were tested for stability only in that functional, from which the others start. The d⁰ molecules of Cr, Ru and Os were tested too, unless a doubt says otherwise, but are taken as open shells only where all four functionals prefer that by 8 kJ/mol or more, since exact exchange favours it. Other singlet molecules are restricted and untested. r²SCAN has no exact exchange, and usually puts barriers too low. Spin–orbit coupling is left out, but for the levels of free O, OH and halogen atoms, which are from separate first-order PBE0 runs in our DFT code.", "CCSD(T)": "On restricted Hartree–Fock orbitals with a frozen core, in def2-TZVPP, plus MP2's change on going to def2-QZVPP. It isn't extrapolated to a complete basis. Transition metals' outer s and p shells, and the d shells of Ga to Br and In to I, are correlated in these valence bases with no counterpoise correction, which overbinds their saddles and complexes (by up to 26 kJ/mol, or 39%, in a few tests in MP2).", "thermal_terms": "Ideal gases at 1 bar, of rigid rotors with unscaled harmonic vibrations, each in one conformer. The entropy of modes under about 100 cm⁻¹ is damped by Grimme's formula. All the methods share these terms.", "rates": "Transition-state theory from the free reactants over each saddle, with Eckart's tunnelling. That is in series with their meeting, as hard spheres 5 Å across, and with the products' parting, by detailed balance with such a meeting (or for a single product, with its falling apart at kT/h). They're forward rates, in the limit of high pressure, with any complex in a steady state. An error of 10 kJ/mol changes one eightfold at 300 °C. The shared entropies' error can be tenfold too, and isn't in the spread."}, "known_errors": ["Against measurements on small molecules, ωB97M-V missed three of our five marks. Its reaction enthalpies are off by 7 kJ/mol on average (8%) in 27 cases with no transition metal, which passed, and by 20 (24%) in 14 with one, which missed. Its 16 rates of abstraction are off threefold on average, which passed. Its 12 other rates are off twentyfold, and their changes between like cases by 106%, which missed. The worst are its only two of transition metals: Ti(NMe2)4 with NH3 is ten million times too slow, for no known reason, and Fe(CO)4 with H2, which changes spin, 20,000 times too fast. Its 20 activation energies are off by 7 kJ/mol (42%), which missed. In that order CCSD(T), which lacks that Ti case, is off by 6%, 16%, elevenfold, eightfold and 21%. Four more cases have no calculated rate. Nearly all the rates are of silanes and germanes, and none is of Mo, W, Ru, Rh or Ir, nor of an exchange between centres, a silylation, an addition to an oxo or a transfer of O.", "In 47 random cases with a rate, most of them small, a separate search from other random starts gave one over ten times higher in 1 (2%), by 300,000 times, and over ten times lower in 2.", "DFT refines only the potential's lowest saddle for a stage, unless that fails. "], "molecules": {"In(CH3)3": {"spin": "singlet", "reacting_bonds": ["C–H 1.10 Å, order 0.95"], "charges_e": ["In +0.60", "C -0.31"], "dipole_D": 0.01, "symmetry_number": 6}, "OH": {"spin": "doublet", "dipole_D": 1.75, "symmetry_number": 1}, "In(CH2)(CH3)2": {"spin": "doublet", "charges_e": ["In +0.58"], "dipole_D": 0.05, "symmetry_number": 2}, "H2O": {"spin": "singlet", "reacting_bonds": ["O–H 0.96 Å, order 1.00"], "dipole_D": 2.05, "symmetry_number": 2}}, "reaction_enthalpy_at_298_K_kJ_mol": {"ωB97M-V": -70.8, "PW6B95-D3(BJ)": -68.7, "PBE0-D3(BJ)": -70.9, "r²SCAN-D4": -76.8, "CCSD(T)": -77.3, "range": "8.6 kJ/mol, 12% of their mean size", "signs": "agree"}, "of_which_zero_point_kJ_mol": 0.1, "reaction_entropy_at_298_K_J_mol_K": 10.8, "ωB97M-V_reaction_free_energy_at_1_bar_kJ_mol": {"100 °C": -75.2, "200 °C": -76.9, "300 °C": -78.6, "400 °C": -80.5}, "paths": [{"whole_spin": "doublet", "tries": 224, "path": "The lowest found. A lower one may exist.", "stages": [{"saddle_between": "the reactants' complex and the products' complex, by descents on the potential, whose saddle is like this one", "imaginary_mode_cm-1": "1440i", "enthalpy_over_the_free_reactants_at_298_K_kJ_mol": {"ωB97M-V": -53.5, "PW6B95-D3(BJ)": -53.3, "PBE0-D3(BJ)": -62.2, "r²SCAN-D4": -82.3, "CCSD(T)": -61.0, "range": "29.0 kJ/mol, 46% of their mean size", "signs": "agree"}, "of_which_zero_point_kJ_mol": -2.3, "entropy_at_298_K_J_mol_K": -144.9, "parting": ["C–H 1.39 Å, order 0.51"], "forming": ["O–H 1.26 Å, order 0.44"], "other_bonds_between_the_two": ["In–O 2.21 Å, order 0.49"], "charge_on_the_first_reactants_atoms_e": 0.2, "spin_on_them": 0.95, "structure_Å": "In 0.00 0.00 0.00; C -1.34 -1.51 0.69; H -1.72 -1.25 1.69; H -2.20 -1.61 0.01; H -0.85 -2.49 0.75; C 1.00 0.98 1.93; H 0.84 0.48 2.90; H -0.04 1.66 1.32; H 2.02 1.38 1.85; C 1.29 0.32 -1.66; H 1.98 -0.53 -1.81; H 0.70 0.45 -2.58; H 1.88 1.23 -1.49; O -0.91 1.96 0.46; H -1.80 1.97 0.84"}], "lowest_complexes_found": [{"what": "the reactants' complex", "enthalpy_over_the_free_reactants_at_298_K_kJ_mol": {"ωB97M-V": -141.1, "PW6B95-D3(BJ)": -141.5, "PBE0-D3(BJ)": -140.1, "r²SCAN-D4": -161.4, "range": "21.3 kJ/mol, 15% of their mean size", "signs": "agree"}, "entropy_at_298_K_J_mol_K": -116.6, "parting": ["C–H 1.09 Å, order 0.95"], "forming": ["O–H 2.84 Å, order 0.00"], "other_bonds_between_the_two": ["In–O 2.02 Å, order 0.95"], "charge_on_the_first_reactants_atoms_e": 0.35, "spin_on_them": 0.98}]}], "rates": {"°C": [100, 200, 300, 400], "log10_rate_constant_cm3_per_molecule_and_s": {"ωB97M-V": [-9.3, -9.2, -9.3, -9.5], "PW6B95-D3(BJ)": [-9.3, -9.2, -9.3, -9.5], "PBE0-D3(BJ)": [-9.2, -9.2, -9.2, -9.2], "r²SCAN-D4": [-9.2, -9.2, -9.2, -9.1], "CCSD(T)": [-9.2, -9.2, -9.2, -9.2], "range": [0.1, 0.0, 0.1, 0.4]}, "ωB97M-V_log10_chance_per_collision": [0.0, 0.0, -0.1, -0.3], "ωB97M-V_limited_at_300_°C_by": "the reactants' meeting, so this is only a ceiling, and the need to line up can make the real rate far lower", "ωB97M-V_tunnelling_factor_at_the_highest_saddle": [1.0, 1.0, 1.0, 1.0]}, "doubts": ["Some of these results are doubtful; see the notes after them."], "notes_on_the_results": {"doubts": ["Its highest saddle lies below the free reactants in electronic energy, where transition-state theory overstates the rate. No barrier was sought on the way into the complex before it."]}, "run_times": ["search over shapes, conformers and spins, with the learned potential OrbMol-v2, 4 runs (2 to 13 atoms): 9 to 28 s each on 4 vCPUs (AMD EPYC, Intel Xeon).", "ωB97X-D3(BJ) relaxations and vibrations, and single points in four functionals, in PySCF, 4 runs (2 to 13 atoms): 7 to 633 s each on 4 vCPUs (AMD EPYC).", "search for a reaction's path, with the learned potential OrbMol-v2, 2 runs (15 atoms): 244 to 347 s each on 16 vCPUs (AMD EPYC, Intel Xeon).", "ωB97X-D3(BJ) saddle search and vibrations, and single points in four functionals, in PySCF (15 atoms): 827 s on 8 vCPUs (Intel Xeon).", "ωB97X-D3(BJ) relaxation of a complex, its vibrations, and single points in four functionals, in PySCF (15 atoms): 570 s on 8 vCPUs (AMD EPYC).", "CCSD(T) in a triple-zeta basis, and MP2 in that and a quadruple-zeta one, in PySCF (15 atoms): 4,542 s on 32 vCPUs (AMD EPYC).", "CCSD(T) in a triple-zeta basis, and MP2 in that and a quadruple-zeta one, in PySCF (13 atoms): 517 s on 8 vCPUs (AMD EPYC).", "CCSD(T) in a triple-zeta basis, and MP2 in that and a quadruple-zeta one, in PySCF, 2 runs (2 to 3 atoms): 5 s each on 4 vCPUs (AMD EPYC).", "CCSD(T) in a triple-zeta basis, and MP2 in that and a quadruple-zeta one, in PySCF (12 atoms): 2,367 s on 16 vCPUs (AMD EPYC)."]}